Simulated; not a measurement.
{"series": "Adsorption of the compounds MCl4 on 4H-SiC(000-1), with one H on each top C atom", "what_changes": "the central atom M", "about": "These values are gathered from the members' own records, and the series may have further members that aren't given here. A pair of members is compared in the methods that have both. The methods disagree on it if two put it in opposite orders, each by more than any stated margin, and it's otherwise too close to tell if one is within that margin. Signs are counted likewise. A percentage is null where the mean size is within the margin. Agreement between methods doesn't show that they're right.", "quantities": [{"quantity": "adsorption energy, in eV", "methods_and_checks": ["Plane-wave PAW DFT, with one adsorbate in a periodic slab's cell. A learned potential proposed the poses, r²SCAN+rVV10 relaxed the best, and the other functionals took its lowest structure, which they relaxed again on metals and left as it was elsewhere, so another form may be lower in them. Each value is for the lowest structure found in which the adsorbate stays whole, counted from the clean slab and the free adsorbate, and is negative for binding. A member that reacted in every start, or in effect in its lowest structure, is missing. Reactions weren't searched for and no barrier was calculated, so a member with no remark on a lower product may be only metastable too. Members can also differ in their cell, as each one's coverage shows, and unlike surfaces in their slab's thickness and in how fully they're ended."], "members": [{"member": "SiCl4", "note": "1.0 per nm²; no bond to the surface; its class is unchecked against measurements", "r²SCAN+rVV10": -0.34, "rev-vdW-DF2": -0.33, "RPBE-D3": -0.4, "HSE06-D3": -0.51, "ωB97M-V": -0.42}, {"member": "TiCl4", "note": "1.0 per nm²; no bond to the surface; its class is unchecked against measurements; its own record has a doubt", "r²SCAN+rVV10": -0.39, "rev-vdW-DF2": -0.39, "RPBE-D3": -0.5, "HSE06-D3": -0.56}, {"member": "ZrCl4", "note": "1.0 per nm²; no bond to the surface; its class is unchecked against measurements", "r²SCAN+rVV10": -0.39, "rev-vdW-DF2": -0.37, "RPBE-D3": -0.47, "HSE06-D3": -0.62, "ωB97M-V": -0.47}, {"member": "HfCl4", "note": "1.0 per nm²; no bond to the surface; its class is unchecked against measurements", "r²SCAN+rVV10": -0.38, "rev-vdW-DF2": -0.37, "RPBE-D3": -0.47, "HSE06-D3": -0.61, "ωB97M-V": -0.47}], "agreement": {"margin": 0.05, "all methods": {"on_each_member's_sign": {"agree": 4, "disagree": 0}, "on_each_pair's_order": {"agree": 0, "disagree": 0, "too_close_to_tell": 6}}, "rev-vdW-DF2 against r²SCAN+rVV10": {"on_each_member's_sign": {"agree": 4, "disagree": 0}, "on_each_pair's_order": {"agree": 0, "disagree": 0, "too_close_to_tell": 6}, "mean_difference": 0.01, "mean_absolute_difference_as_percent_of_the_mean_size": 2.7, "mean_absolute_difference_in_changes_between_members_as_percent_of_their_mean_size": null}, "RPBE-D3 against r²SCAN+rVV10": {"on_each_member's_sign": {"agree": 4, "disagree": 0}, "on_each_pair's_order": {"agree": 0, "disagree": 0, "too_close_to_tell": 6}, "mean_difference": -0.085, "mean_absolute_difference_as_percent_of_the_mean_size": 22.7, "mean_absolute_difference_in_changes_between_members_as_percent_of_their_mean_size": null}, "HSE06-D3 against r²SCAN+rVV10": {"on_each_member's_sign": {"agree": 4, "disagree": 0}, "on_each_pair's_order": {"agree": 0, "disagree": 0, "too_close_to_tell": 6}, "mean_difference": -0.2, "mean_absolute_difference_as_percent_of_the_mean_size": 53.3, "mean_absolute_difference_in_changes_between_members_as_percent_of_their_mean_size": null}, "ωB97M-V against r²SCAN+rVV10": {"on_each_member's_sign": {"agree": 3, "disagree": 0}, "on_each_pair's_order": {"agree": 0, "disagree": 0, "too_close_to_tell": 3}, "mean_difference": -0.0833, "mean_absolute_difference_as_percent_of_the_mean_size": 22.5, "mean_absolute_difference_in_changes_between_members_as_percent_of_their_mean_size": null}}}]}